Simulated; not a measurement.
{"subject": "Segregation of N to the Σ5 (310)[001] symmetric tilt boundary of Au (fcc)", "series": ["Guests at the Σ5 (310)[001] symmetric tilt boundary of Au (fcc), in which the guest changes", "N at the grain boundaries of Au (fcc), in which the boundary changes", "N at the Σ5 (310)[001] symmetric tilt boundary of fcc metals, in which the host changes"], "method": "Plane-wave PAW r²SCAN, at a cutoff of 510 eV, with no spin–orbit coupling, zero-point energy or entropy. The periodic cell has 74 sites and one guest for every 0.54 nm² of the boundary, 7.7 Å from its images. Its size is fixed, and its second boundary, whose atoms are held, is 12.4 Å away. The learned potential PET-MAD proposed forms at the boundary from 98 starts, and from more in a second search. r²SCAN relaxed 11 of those forms, mostly the likeliest to be lowest. The perfect crystal, in a cell of 108 sites, was searched likewise. The starts had the guest both on sites and in holes, and an atom that it replaces goes to the perfect crystal. The boundary has more symmetry than the whole cell, so some of the forms that were relaxed may be near copies. Only the lowest of any that match is listed. A guest beside a vacancy wasn't tried, and a large one may lie lower there. Relaxations ran to 0.015 eV/Å, looser than the program's default, on 6 k-points with a Gaussian smearing of 0.25 eV. Each energy is a single point on 43 k-points, at a smearing of 0.15 eV, with a search for lower electronic states, extrapolated to no smearing. In those the program solves a few k-points and interpolates to the rest, which isn't its default, and the search's trials take a coarser mesh. The other cells' meshes are about as dense. The other methods are such single points on r²SCAN's lowest structures, scaled to their own volume of Au: PBEsol (480 eV, lengths × 0.9893) and RPBE (480 eV, lengths × 1.0183). Neighbours are an element's atoms up to 1.25 times as far as its nearest. A segregation energy is a form's energy less that of the guest's lowest form in the perfect crystal, so a negative one means that the boundary binds it. Whether the guest would dissolve or precipitate isn't tested.", "known_errors": "In our tests on 14 cases in metals, twice the area moved the lowest segregation energy by 0.04 eV on average (6% of the mean size, and at most 0.20 eV), and the change in the work of separation by 0.05 eV on average (5% of the mean size, and at most 0.39 eV). Harder searches on other potentials found a form over 0.05 eV lower, in the bulk or at the boundary, in none of 40 random cases, and on the faces in 1 of 40.", "lab_check": "This sort missed its lab check, of segregation energies in metals. Differences between guests' enthalpies in one metal were off by 0.43 eV, or 139% of their measured size. The median of three of our higher-energy boundaries stood for a polycrystal. Ours is the lowest site's energy at 0 K, while a measurement is made hot, and averages over many sites.", "clean_boundary": {"method": "r²SCAN", "crystal": "fcc", "sigma": 5, "disorientation_deg": 36.87, "energy_J_m2": 0.393, "excess_volume_A": 0.33, "work_of_separation_J_m2": 1.78, "roomiest_hole_radius_A": 2.22, "roomiest_hole_radius_in_the_bulk_A": 2.06, "repeat_in_coincidence_cells": 2, "found_by": "A search of 6,749 trials on interatomic potentials, ranked by the learned PET-MAD, varied the grains' slide, the boundary's number of atoms and its repeat, at the crystal's composition. r²SCAN relaxed the lowest candidates, and this is the lowest of those that ended soundly, or the simplest that ties with it. Another form lies within 3% of its energy."}, "in_the_perfect_crystal": [{"form": "interstitial", "r²SCAN": {"nearest_site_of_the_clean_cell_A": 1.78, "guest_to_neighbours_A": {"Au": [2.07, 2.07, 2.07, 2.07]}, "guest_Voronoi_volume_A3": 13.1, "largest_move_of_the_host_A": 0.29, "guest_Bader_charge_e": -0.8}}, {"form": "in place of Au", "r²SCAN": {"site_without_the_guest": {"neighbours": "12 Au at a mean 2.92 Å", "Voronoi_volume_A3": 17.5}, "guest_off_that_site_A": 1.33, "guest_to_neighbours_A": {"Au": [2.08, 2.08, 2.09]}, "guest_Voronoi_volume_A3": 16.3, "largest_move_of_the_host_A": 0.13, "guest_Bader_charge_e": -0.69, "above_the_lowest_eV": 0.33}}], "at_the_boundary": [{"form": "interstitial, 0.4 Å from the plane", "r²SCAN": {"nearest_site_of_the_clean_cell_A": 1.71, "guest_to_neighbours_A": {"Au": [2.08, 2.1, 2.1, 2.11]}, "guest_Voronoi_volume_A3": 14.0, "largest_move_of_the_host_A": 0.49, "guest_Bader_charge_e": -0.77, "segregation_energy_eV": -0.71}}, {"form": "off its site, 2.8 Å from the plane, with one Au site left empty 3.1 Å away", "r²SCAN": {"site_without_the_guest": {"neighbours": "10 Au at a mean 2.88 Å", "Voronoi_volume_A3": 18.1}, "guest_off_that_site_A": 3.07, "guest_to_neighbours_A": {"Au": [2.09, 2.13, 2.14, 2.14]}, "guest_Voronoi_volume_A3": 14.0, "largest_move_of_the_host_A": 1.71, "guest_Bader_charge_e": -0.76, "segregation_energy_eV": -0.64}}, {"form": "off its site, 0.8 Å from the plane, with one Au site left empty 3.7 Å away", "r²SCAN": {"site_without_the_guest": {"neighbours": "10 Au at a mean 2.85 Å", "Voronoi_volume_A3": 17.9}, "guest_off_that_site_A": 3.67, "guest_to_neighbours_A": {"Au": [2.09, 2.12, 2.14, 2.14]}, "guest_Voronoi_volume_A3": 14.4, "largest_move_of_the_host_A": 1.0, "guest_Bader_charge_e": -0.76, "segregation_energy_eV": -0.57}}, {"form": "interstitial, 2.5 Å from the plane", "r²SCAN": {"nearest_site_of_the_clean_cell_A": 1.49, "guest_to_neighbours_A": {"Au": [2.07, 2.09, 2.11, 2.11]}, "guest_Voronoi_volume_A3": 13.3, "largest_move_of_the_host_A": 1.27, "guest_Bader_charge_e": -0.78, "segregation_energy_eV": -0.48}}, {"form": "interstitial, 0.8 Å from the plane", "r²SCAN": {"nearest_site_of_the_clean_cell_A": 1.91, "guest_to_neighbours_A": {"Au": [2.16, 2.18, 2.18, 2.19, 2.33]}, "guest_Voronoi_volume_A3": 13.1, "largest_move_of_the_host_A": 0.67, "guest_Bader_charge_e": -0.78, "segregation_energy_eV": -0.36}}, {"form": "off its site, on the plane, with one Au site (the roomiest) left empty 2.0 Å away", "r²SCAN": {"site_without_the_guest": {"neighbours": "10 Au at a mean 2.99 Å", "Voronoi_volume_A3": 20.1}, "guest_off_that_site_A": 1.97, "guest_to_neighbours_A": {"Au": [2.08, 2.09, 2.13, 2.14]}, "guest_Voronoi_volume_A3": 14.2, "largest_move_of_the_host_A": 1.32, "guest_Bader_charge_e": -0.76, "segregation_energy_eV": -0.31}}, {"form": "in place of Au, 2.8 Å from the plane (the tightest site)", "r²SCAN": {"site_without_the_guest": {"neighbours": "10 Au at a mean 2.82 Å", "Voronoi_volume_A3": 17.2}, "guest_off_that_site_A": 1.29, "guest_to_neighbours_A": {"Au": [2.1, 2.13, 2.15, 2.22]}, "guest_Voronoi_volume_A3": 15.1, "largest_move_of_the_host_A": 0.54, "guest_Bader_charge_e": -0.74, "segregation_energy_eV": -0.13}}], "lowest_form": {"segregation_energy_eV": {"r²SCAN": -0.71, "PBEsol": -0.86, "RPBE": -0.64}, "agreement": "The methods agree on the sign. In r²SCAN, PBEsol and RPBE the boundary binds the guest. They span 0.22 eV, or 26% of the largest."}, "cohesion": {"method": "The cell is parted at the weakest cut that was found for the clean boundary (others may be as weak) by 13 Å of vacuum, with a dipole correction, and relaxed. The change in the work of separation is the guest's energy on the faces less that in its lowest form at the boundary (Rice and Wang's measure), so a positive one strengthens it and a negative one embrittles it. This is ideal brittle parting, with no plasticity, and it matters only as far as the guest gathers there. r²SCAN relaxed 4 of the potential's forms on the faces.", "lab_check": "This sort passed its lab check, of the sign of a guest's effect on cohesion in metals. Most of those measurements are loose, and the size of the change is unchecked.", "with_the_guest_in_its_lowest_form_on_or_just_under_either_face": {"form": "added, 0.8 Å beyond the outermost plane of a face", "r²SCAN": {"guest_to_neighbours_A": {"Au": [2.03, 2.04, 2.04]}, "largest_move_of_the_host_A": 0.44, "guest_Bader_charge_e": -0.7, "change_in_work_function_eV": 0.38, "segregation_energy_eV": -1.36}, "change_in_work_of_separation_eV_per_guest": {"r²SCAN": -0.65, "PBEsol": -0.83, "RPBE": -0.63}, "at_this_coverage": {"r²SCAN": {"J_m2": -0.19, "percent_of_the_clean_work": -10.9}}, "agreement": "The methods agree on the sign. In r²SCAN, PBEsol and RPBE it lowers the work of separation of the boundary. They span 0.20 eV, or 24% of the largest."}, "with_the_guest_left_where_that_cut_finds_it": "That cut misses the guest, which stays 2.0 Å under a face."}, "structure": {"about": "The lowest form at the boundary, relaxed in r²SCAN, in Å, from the guest outwards. The boundary is normal to z.", "cell": [[4.124, 6.521, 0.0], [-4.124, 6.521, 0.0], [0.0, 0.0, 24.782]], "atoms": "N 0.00 0.00 0.00; Au 1.15 1.12 1.32; Au -1.15 -1.24 1.24; Au 1.27 -1.25 -1.12; Au -1.13 0.78 -1.60; Au -0.43 3.17 -0.32; Au -3.12 -0.99 -0.78; Au 3.00 -1.09 1.12; Au -1.06 -2.00 -2.81; Au 1.01 -3.43 0.53; Au 3.17 0.73 -1.67; Au -3.16 0.67 1.77; Au 1.05 2.46 -2.55; Au 1.01 -1.88 3.02; Au -1.05 2.64 2.37; Au 1.01 -0.10 -3.66; Au -1.62 -3.45 -0.35; Au -1.02 0.09 3.70; Au 1.02 -3.88 -2.26; Au -1.06 -3.84 2.44; Au -3.06 -0.07 -3.56; Au 3.01 0.08 3.67; Au -1.09 1.90 -4.28; Au 1.00 2.02 4.27; Au -0.93 4.50 -2.90; Au 0.96 4.60 3.00; Au 1.02 -2.65 -4.90; Au -1.05 -0.72 -5.54; Au -1.06 -2.53 5.00; Au 1.00 -0.59 5.62; Au 1.02 -4.51 4.35; Au 3.10 -0.71 -5.53; Au -0.98 -4.61 -4.31; Au 1.03 3.90 -4.96; Au 1.02 1.25 -6.19; Au -1.05 3.99 4.95; Au -3.11 -0.59 5.62; Au -1.04 1.39 6.26; Au -3.10 1.24 -6.20; Au 3.07 1.36 6.26; Au -1.05 3.24 -6.85; Au -1.03 -3.30 -6.85; Au 1.04 -1.34 -7.51; Au 1.02 -3.20 6.93; Au 1.00 3.33 6.92; Au -1.05 -1.25 7.60; Au -1.04 0.61 -8.13; Au 3.07 -1.29 7.52; Au -3.12 -1.34 -7.54; Au 0.95 0.71 8.19; Au 3.08 0.62 -8.15; Au -3.04 0.70 8.20; Au 1.04 2.57 -8.74; Au -1.04 2.65 8.93; Au -1.05 -3.82 8.78; Au 1.00 -3.95 -8.75; Au -1.04 -2.02 -9.41; Au 1.05 -1.94 9.58; Au 1.11 0.05 -10.05; Au -1.04 0.02 10.26; Au 3.08 0.12 9.90; Au -3.20 0.05 -10.05; Au -1.05 4.57 -9.58; Au 0.98 4.59 9.59; Au -1.04 1.98 -10.66; Au 1.04 1.89 10.88; Au 0.86 -2.91 -11.32; Au -1.04 -2.72 11.36; Au -1.05 -0.51 -11.77; Au 1.00 -4.63 10.88; Au 1.18 3.61 -11.32; Au 3.07 1.53 -11.54; Au 1.56 -0.59 12.05; Au -1.04 3.53 11.67; Au -3.67 -0.59 12.05"}, "run_times": ["relaxations with the learned potential PET-MAD, which propose the guest's sites, 4 runs (74 to 108 atoms): 55 to 451 s each on 16 vCPUs (AMD EPYC, Intel Xeon).", "r²SCAN relaxation, 36 runs (74 to 109 atoms): 115 to 1,277 s each on 8 vCPUs (AMD EPYC, AMD EPYC 9755, AMD EPYC 9845, Intel Xeon, Intel Xeon Platinum 8488C).", "r²SCAN single point, with a search for lower electronic states, in the DFT code, 3 runs (108 to 109 atoms): 341 to 819 s each on 16 vCPUs (AMD EPYC 9755, Intel Xeon).", "PBEsol stresses of the perfect crystal, for its lattice, in the DFT code (1 atoms): 5 s on 16 vCPUs (AMD EPYC).", "PBEsol single point, with a search for lower electronic states, in the DFT code, 2 runs (108 to 109 atoms): 267 to 287 s each on 16 vCPUs (AMD EPYC, Intel Xeon).", "RPBE stresses of the perfect crystal, for its lattice, in the DFT code (1 atoms): 8 s on 16 vCPUs (AMD EPYC).", "RPBE single point, with a search for lower electronic states, in the DFT code, 2 runs (108 to 109 atoms): 133 to 177 s each on 16 vCPUs (AMD EPYC, Intel Xeon).", "r²SCAN single point, with a search for lower electronic states, in the DFT code, 12 runs (74 to 75 atoms): 536 to 2,346 s each on 8 vCPUs (AMD EPYC, AMD EPYC 9755, Intel Xeon, Intel Xeon 6975P-C, Intel Xeon Platinum 8488C).", "PBEsol single point, with a search for lower electronic states, in the DFT code, 5 runs (74 to 75 atoms): 331 to 1,016 s each on 8 vCPUs (AMD EPYC, AMD EPYC 9755, Intel Xeon, Intel Xeon Platinum 8488C).", "RPBE single point, with a search for lower electronic states, in the DFT code, 5 runs (74 to 75 atoms): 354 to 872 s each on 8 vCPUs (AMD EPYC, AMD EPYC 9755, Intel Xeon)."]}